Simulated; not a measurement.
{"material": "Pnma Ru₂Si(010) on F-43m TiNiSn(110)", "family": "metals on semiconductors and insulators", "design": {"substrate": "TiNiSn", "film": "Ru2Si", "fit": 1}, "method": "One abrupt interface between two stoichiometric slabs in vacuum, at 0 K, with the film strained to the substrate. Indices are on the axes of each space group's standard setting. Each crystal was relaxed beforehand in r²SCAN+rVV10 in VASP. The learned potential PET-MAD ranked its faces and endings, and with D3 chose the arrangement, and but for magnetic metals and some other magnets set the film's thinning and inner displacements and each slab's far face, which DFT holds as they are. r²SCAN+rVV10 in our DFT code (PAW, 480 eV, dipole correction) relaxed up to 6 Å on each side of the interface, and the same atoms of each slab alone, for up to three pairs of endings. The values are those of the pair with the highest work of separation less the cost of its two cuts, which is the potential's less what the bare slabs gain in DFT. Band edges are those of the unstrained bulk crystals in HSE06, plus any spin–orbit shift from r²SCAN in VASP, lined up by the atoms' potentials in each slab's middle, and followed to the interface along any field there.", "check_against_measurements": {"summary": "The barriers were compared with published measurements on 249 pairs, whatever face was measured and with a pair's two barriers related by its measured gap, and were 0.45 eV off for electrons and 0.53 for holes (root mean square), with the largest misses on wide gaps. Their differences between two substrates under one metal beat predicting none, though for electrons only narrowly without the gaps of over 5 eV, but those between two metals on one substrate didn't: they were 0.44 eV off against 0.38, though 70% of those measured at 0.2 eV or more had the right sign. The works were compared with those of 62 pairs, mostly from liquid drops on ceramics or glass and then raised by 28% (the median by which the solid metals' calculated surface energies exceed their liquids' measured surface tensions), and were 0.76 J/m² too high on average, most of all on nitrides, SiC and diamond, and their differences were worse than predicting none (1.04 against 0.54 J/m²). The dipole is unchecked. Where two metals' barriers were calculated to differ by 0.65 eV or more, the measured difference was typically a third of that, so a ranking of metals is the calculation's, and may not hold in real contacts. The 25 electron barriers that were calculated at 0.6 eV or less, with 1.5 eV or more for holes, were 0.5 eV too low on average. About a fifth of the library was added after this comparison: most of its magnets, ordered alloys and semimetals, every crystal of over 24 atoms, and those with Pr, Nd or a noble gas. Eleven electron barriers with those metals, seven of them Cr's, were then 0.77 eV off, or 0.43 without Cr on BN, which was 2.2 eV too low. Three more were stopped unfinished.", "properties": {"electron barrier": {"bar": "missed, with an error in a change of substrate of 0.63 eV, against a bar of 0.40 and 1.31 for predicting no change", "least_change_taken_as_resolved": "0.65 eV"}, "hole barrier": {"bar": "missed, with an error in a change of substrate of 0.80 eV, against a bar of 0.40 and 1.71 for predicting no change", "least_change_taken_as_resolved": "0.8 eV"}}, "failed": {"a barrier's change between two metals on one substrate": "an error of 0.44 eV, against a bar of 0.40 and 0.38 for predicting no change", "work of separation": "an error in a change of 1.04 J/m², against a bar of 0.45 and 0.54 for predicting no change"}}, "known_limit": "Against measurements of liquid metals on crystals with a gap, this method's works of separation did worse than predicting no change. They are those of ideal, clean faces, and can be many times the measured ones, above all on diamond, SiC and nitrides. Our DFT code often warns that a k-mesh, which is shifted off Γ, lacks the crystal's symmetry. For 107 bulk crystals with that warning, the HSE06 gaps were within 0.1 eV of VASP's. Its effect on the slabs is untested.", "warnings": ["Nothing tests how far the two crystals would react in time, or whether this interface could be grown. Other faces, endings or oxygen contents can give very different values."], "caution": "Some of these results are doubtful; see the notes after them.", "substrate": {"formula": "TiNiSn", "space_group": "F-43m", "lattice_lengths_A": [5.893, 5.893, 5.893], "face": "(110)", "cells_in_the_ending": 1, "outer_planes_before_relaxing": "TiNiSn, TiNiSn at 2.1 Å", "on_the_relaxed_bare_face": "each element's outermost atom lies at a depth of 0.0 Å for Sn, 0.3 Å for Ti and 0.3 Å for Ni", "hse06_gap_eV": 0.6, "r2scan_rvv10_gap_without_spin_orbit_coupling_eV": 0.54, "spin_orbit_coupling_included": true, "bare_ionisation_energy_eV": 4.87, "bare_electron_affinity_eV": 4.27}, "film": {"formula": "Ru2Si", "space_group": "Pnma", "lattice_lengths_A": [5.26, 4.004, 7.383], "face": "(010)", "cells_in_the_ending": 1, "outer_planes_before_relaxing": "Ru₄Si₂, Ru₄Si₂ at 2.0 Å", "on_the_relaxed_bare_face": "each element's outermost atom lies at a depth of 0.0 Å for Si and 0.0 Å for Ru", "note": "The lattice lengths are the unstrained crystal's, and the bare levels the strained film's.", "bare_work_function_eV": 4.92}, "fit": "2 cells of Ru₂Si(010) on 3 of TiNiSn(110), with [001] along [1-1-2], in 73.7 Å² and 171 atoms; the film is strained by −2.2% and −3.0% in the plane and +2.9% along its normal", "values": {"electron_barrier_eV": 0.02, "hole_barrier_eV": 0.57, "work_of_separation_J_per_m2": 4.14, "shortest_distance_across_A": 2.36, "interface_dipole_eV": 0.63}, "standard_errors": {}, "definitions": {"electron_barrier_eV": "The substrate's conduction edge less the Fermi level.", "hole_barrier_eV": "The Fermi level less the substrate's valence edge.", "work_of_separation_J_per_m2": "The energy to part the interface into two relaxed slabs, with the film still strained.", "shortest_distance_across_A": "The shortest distance between an atom of the substrate and one of the film.", "interface_dipole_eV": "How far joining raises the film's levels against the substrate's, from where a common vacuum level puts them."}, "search": ["the learned potential PET-MAD, with D3's dispersion, relaxed 32 placings, and has a work of separation of 4.39 J/m² for this one", "TiNiSn ends, before relaxing and in one cell of its face, in TiNiSn, TiNiSn at 2.1 Å", "Ru₂Si ends, before relaxing and in one cell of its face, in Ru₄Si₂, Ru₄Si₂ at 2.0 Å"], "other_endings": [], "bonding": "shortest distance across 2.36 Å (Si–Ni, the film's atom first); contacts within 1.17 times their covalent radii and 0.7 Å of both atoms' shortest: Si–Ni 5.4 per nm² at 2.36–2.61 Å, Ru–Ti 10.9 per nm² at 2.51–2.84 Å, Ru–Ni 9.5 per nm² at 2.60–2.98 Å, Ru–Sn 10.9 per nm² at 2.64–3.26 Å, Si–Ti 4.1 per nm² at 2.76–2.87 Å", "structure": {"cell_A": [[4.167, 5.893, 0.0], [-8.334, 5.893, 0.0], [0.0, 0.0, 48.0]], "symbols": "Ti Ni Sn Ti Ni Sn Ti Ni Sn Ti Ni Sn Ti Ni Sn Ti Ni Sn Ti Ni Sn Ti Ni Sn Ti Ni Sn Ti Ni Sn Ti Ni Sn Ti Ni Sn Ti Ni Sn Ti Ni Sn Ti Ni Sn Ti Ni Sn Ti Ni Sn Ti Ni Sn Ti Ni Sn Ti Ni Sn Ti Ni Sn Ti Ni Sn Ti Ni Sn Ti Ni Sn Ti Ni Sn Ti Ni Sn Ti Ni Sn Ti Ni Sn Ti Ni Sn Ti Ni Sn Ti Ni Sn Ti Ni Sn Ti Ni Sn Ru Ru Ru Ru Si Si Ru Ru Ru Ru Si Si Ru Ru Ru Ru Si Si Ru Ru Ru Ru Si Si Ru Ru Ru Ru Si Si Ru Ru Ru Ru Si Si Ru Ru Ru Ru Si Si Ru Ru Ru Ru Si Si Ru Ru Ru Ru Si Si Ru Ru Ru Ru Si Si Ru Ru Ru Ru Si Si Ru Ru Ru Ru Si Si", "substrate_atoms": 99, "positions_from_the_learned_potential_A": [[-4.17, 5.79, 7.59], [-2.08, 10.25, 7.58], [-4.17, 8.76, 7.3], [-2.08, 8.84, 9.49], [-4.17, 7.36, 9.53], [-2.08, 5.9, 9.57], [-4.17, 5.9, 11.62], [-2.08, 10.31, 11.62], [-4.17, 8.84, 11.6], [-2.08, 8.84, 13.69], [-4.17, 7.37, 13.69], [-2.08, 5.89, 13.69], [-4.17, 5.89, 15.77], [-2.08, 10.31, 15.77], [-4.17, 8.84, 15.77], [-2.08, 8.84, 17.85], [-4.17, 7.37, 17.85], [-2.08, 5.89, 17.85], [-4.17, 5.89, 19.94], [-2.08, 10.31, 19.94], [-4.17, 8.84, 19.94], [-2.08, 8.84, 22.02], [-4.17, 7.37, 22.02], [-2.08, 5.89, 22.02], [-4.17, 5.91, 24.11], [-6.25, 4.43, 24.11], [-4.17, 8.86, 24.08], [-2.07, 8.84, 26.13], [-4.19, 7.37, 26.13], [-2.1, 5.9, 26.19], [-4.22, 5.93, 28.32], [-6.27, 4.44, 28.4], [-4.14, 8.83, 28.16], [-4.17, 11.68, 7.59], [2.08, 4.35, 7.58], [0.0, 2.87, 7.3], [-6.25, 8.84, 9.49], [0.0, 1.46, 9.53], [-6.25, 5.9, 9.57], [0.0, 0.0, 11.62], [2.08, 4.42, 11.62], [-0.0, 2.95, 11.6], [2.08, 2.95, 13.69], [0.0, 1.47, 13.69], [-6.25, 5.89, 13.69], [0.0, 0.0, 15.77], [2.08, 4.42, 15.77], [0.0, 2.95, 15.77], [2.08, 2.95, 17.85], [0.0, 1.47, 17.85], [-6.25, 5.89, 17.85], [0.0, 0.0, 19.94], [2.08, 4.42, 19.94], [0.0, 2.95, 19.94], [2.08, 2.95, 22.02], [0.0, 1.47, 22.02], [-6.25, 5.89, 22.02], [-0.0, 0.01, 24.11], [2.08, 4.43, 24.12], [0.0, 2.97, 24.07], [-6.25, 8.83, 26.13], [0.01, 1.48, 26.13], [-6.26, 5.87, 26.21], [0.05, 0.1, 28.36], [2.11, 4.45, 28.44], [-0.04, 2.94, 28.15], [0.0, 5.79, 7.59], [-2.08, 4.35, 7.58], [0.0, 8.76, 7.3], [-2.08, 2.94, 9.49], [0.0, 7.36, 9.53], [2.08, 5.9, 9.57], [0.0, 5.9, 11.62], [-2.08, 4.42, 11.62], [-4.17, 2.95, 11.6], [-2.08, 2.95, 13.69], [-0.0, 7.37, 13.69], [2.08, 5.89, 13.69], [0.0, 5.89, 15.77], [-2.08, 4.42, 15.77], [-4.17, 2.95, 15.77], [-2.08, 2.95, 17.85], [-0.0, 7.37, 17.85], [2.08, 5.89, 17.85], [0.0, 5.89, 19.94], [-2.08, 4.42, 19.94], [-4.17, 2.95, 19.94], [-2.08, 2.95, 22.02], [-0.0, 7.37, 22.02], [2.08, 5.89, 22.02], [0.01, 5.91, 24.12], [-2.09, 4.43, 24.1], [-4.17, 2.96, 24.07], [-2.09, 2.95, 26.11], [0.01, 7.37, 26.14], [2.1, 5.87, 26.25], [-0.02, 5.92, 28.28], [-2.07, 4.48, 28.3], [-4.12, 2.93, 28.2], [-2.09, 7.63, 40.64], [-0.25, 5.83, 40.64], [-2.89, 4.94, 40.69], [-2.14, 1.58, 40.69], [-0.04, 8.81, 40.7], [-0.67, 3.5, 40.7], [-0.33, 1.4, 38.59], [-2.11, 3.29, 38.6], [0.52, 3.98, 38.66], [-0.1, 7.53, 38.66], [1.81, 6.09, 38.67], [-1.66, 5.61, 38.68], [-2.0, 7.67, 36.6], [-0.25, 5.73, 36.61], [-2.87, 5.12, 36.58], [1.87, 7.4, 36.58], [-4.13, 3.03, 36.58], [-0.76, 3.39, 36.58], [-0.39, 1.39, 34.53], [-2.12, 3.34, 34.47], [0.55, 3.92, 34.53], [-0.07, 7.56, 34.55], [1.74, 6.0, 34.52], [-1.64, 5.69, 34.58], [-1.97, 7.75, 32.55], [-0.32, 5.69, 32.6], [-2.92, 5.18, 32.46], [1.87, 7.29, 32.45], [-4.04, 3.03, 32.47], [-0.66, 3.28, 32.49], [-0.29, 1.53, 30.44], [-2.19, 3.27, 30.6], [0.24, 4.35, 30.33], [-0.16, 7.38, 30.44], [1.94, 6.12, 30.25], [-1.9, 5.68, 30.31], [2.08, 4.69, 40.64], [-4.41, 8.77, 40.64], [1.27, 1.99, 40.69], [-6.3, 4.53, 40.69], [4.13, 5.87, 40.7], [-4.84, 6.45, 40.7], [-4.5, 4.34, 38.59], [-6.28, 6.24, 38.6], [-3.64, 6.93, 38.66], [-4.27, 10.47, 38.66], [-2.36, 9.04, 38.67], [-5.83, 8.55, 38.68], [2.17, 4.72, 36.6], [-4.41, 8.67, 36.61], [1.29, 2.17, 36.58], [-2.3, 10.35, 36.58], [0.03, 0.08, 36.58], [-4.92, 6.34, 36.58], [-4.53, 4.36, 34.52], [-6.3, 6.27, 34.64], [-3.67, 6.94, 34.55], [-4.29, 10.52, 34.53], [-2.42, 9.05, 34.49], [-5.76, 8.58, 34.56], [2.05, 4.61, 32.33], [-4.39, 8.75, 32.59], [-6.96, 7.81, 32.52], [-6.45, 4.71, 32.41], [4.02, 5.9, 32.42], [-4.87, 6.46, 32.44], [-4.46, 4.46, 30.37], [-6.26, 6.36, 30.19], [-3.7, 7.23, 30.39], [-4.23, 10.37, 30.36], [-2.22, 9.09, 30.53], [-6.05, 8.75, 30.47]], "relaxed_positions_A": [[-4.17, 5.79, 7.59], [-2.08, 10.25, 7.58], [-4.17, 8.76, 7.3], [-2.08, 8.84, 9.49], [-4.17, 7.36, 9.53], [-2.08, 5.9, 9.57], [-4.17, 5.9, 11.62], [-2.08, 10.31, 11.62], [-4.17, 8.84, 11.6], [-2.08, 8.84, 13.69], [-4.17, 7.37, 13.69], [-2.08, 5.89, 13.69], [-4.17, 5.89, 15.77], [-2.08, 10.31, 15.77], [-4.17, 8.84, 15.77], [-2.08, 8.84, 17.85], [-4.17, 7.37, 17.85], [-2.08, 5.89, 17.85], [-4.17, 5.89, 19.94], [-2.08, 10.31, 19.94], [-4.17, 8.84, 19.94], [-2.08, 8.84, 22.02], [-4.17, 7.37, 22.02], [-2.08, 5.89, 22.02], [-4.18, 5.91, 24.12], [-6.25, 4.43, 24.12], [-4.17, 8.86, 24.08], [-2.08, 8.82, 26.13], [-4.19, 7.37, 26.13], [-2.11, 5.87, 26.23], [-4.26, 5.98, 28.33], [-6.27, 4.46, 28.4], [-4.15, 8.85, 28.17], [-4.17, 11.68, 7.59], [2.08, 4.35, 7.58], [0.0, 2.87, 7.3], [-6.25, 8.84, 9.49], [0.0, 1.46, 9.53], [-6.25, 5.9, 9.57], [0.0, 0.0, 11.62], [2.08, 4.42, 11.62], [-0.0, 2.95, 11.6], [2.08, 2.95, 13.69], [0.0, 1.47, 13.69], [-6.25, 5.89, 13.69], [0.0, 0.0, 15.77], [2.08, 4.42, 15.77], [0.0, 2.95, 15.77], [2.08, 2.95, 17.85], [0.0, 1.47, 17.85], [-6.25, 5.89, 17.85], [0.0, 0.0, 19.94], [2.08, 4.42, 19.94], [0.0, 2.95, 19.94], [2.08, 2.95, 22.02], [0.0, 1.47, 22.02], [-6.25, 5.89, 22.02], [-0.01, 0.01, 24.11], [2.08, 4.43, 24.12], [-0.0, 2.96, 24.08], [-6.26, 8.82, 26.15], [-0.01, 1.48, 26.13], [-6.28, 5.87, 26.22], [0.0, 0.09, 28.37], [2.11, 4.45, 28.44], [-0.07, 2.94, 28.16], [0.0, 5.79, 7.59], [-2.08, 4.35, 7.58], [0.0, 8.76, 7.3], [-2.08, 2.94, 9.49], [0.0, 7.36, 9.53], [2.08, 5.9, 9.57], [0.0, 5.9, 11.62], [-2.08, 4.42, 11.62], [-4.17, 2.95, 11.6], [-2.08, 2.95, 13.69], [0.0, 7.37, 13.69], [2.08, 5.89, 13.69], [0.0, 5.89, 15.77], [-2.08, 4.42, 15.77], [-4.17, 2.95, 15.77], [-2.08, 2.95, 17.85], [0.0, 7.37, 17.85], [2.08, 5.89, 17.85], [0.0, 5.89, 19.94], [-2.08, 4.42, 19.94], [-4.17, 2.95, 19.94], [-2.08, 2.95, 22.02], [0.0, 7.37, 22.02], [2.08, 5.89, 22.02], [-0.0, 5.9, 24.12], [-2.09, 4.43, 24.11], [-4.17, 2.96, 24.07], [-2.11, 2.92, 26.11], [-0.01, 7.36, 26.14], [2.08, 5.86, 26.25], [-0.01, 5.93, 28.33], [-2.11, 4.46, 28.36], [-4.14, 2.93, 28.19], [-2.06, 7.63, 40.67], [-0.22, 5.82, 40.67], [-2.87, 4.93, 40.73], [-2.11, 1.57, 40.73], [-0.01, 8.81, 40.73], [-0.65, 3.49, 40.73], [-0.3, 1.39, 38.63], [-2.09, 3.29, 38.63], [0.55, 3.97, 38.7], [-0.07, 7.52, 38.7], [1.83, 6.08, 38.71], [-1.63, 5.6, 38.71], [-1.97, 7.66, 36.64], [-0.22, 5.72, 36.64], [-2.85, 5.11, 36.62], [1.9, 7.39, 36.62], [-4.11, 3.02, 36.62], [-0.73, 3.39, 36.62], [-0.32, 1.37, 34.56], [-2.08, 3.3, 34.54], [0.58, 3.93, 34.55], [-0.03, 7.55, 34.59], [1.81, 6.0, 34.56], [-1.59, 5.66, 34.61], [-1.97, 7.73, 32.57], [-0.28, 5.73, 32.62], [-2.88, 5.14, 32.53], [1.91, 7.29, 32.48], [-4.06, 3.01, 32.51], [-0.66, 3.33, 32.53], [-0.21, 1.5, 30.44], [-2.15, 3.22, 30.65], [0.28, 4.34, 30.37], [-0.17, 7.38, 30.44], [1.98, 6.15, 30.22], [-1.85, 5.63, 30.4], [2.1, 4.68, 40.67], [-4.39, 8.77, 40.67], [1.3, 1.99, 40.73], [-6.28, 4.52, 40.73], [4.15, 5.86, 40.73], [-4.82, 6.44, 40.73], [-4.47, 4.34, 38.63], [-6.25, 6.23, 38.63], [-3.62, 6.92, 38.7], [-4.24, 10.47, 38.7], [-2.34, 9.03, 38.71], [-5.8, 8.55, 38.71], [2.2, 4.71, 36.64], [-4.39, 8.66, 36.64], [1.32, 2.16, 36.62], [-2.27, 10.34, 36.62], [0.06, 0.08, 36.62], [-4.9, 6.33, 36.62], [-4.47, 4.35, 34.59], [-6.24, 6.25, 34.64], [-3.63, 6.92, 34.57], [-4.23, 10.51, 34.56], [-2.35, 9.02, 34.54], [-5.71, 8.58, 34.61], [2.08, 4.62, 32.34], [-4.35, 8.76, 32.63], [-6.94, 7.86, 32.58], [-6.35, 4.69, 32.44], [4.09, 5.88, 32.46], [-4.81, 6.49, 32.41], [-4.33, 4.49, 30.34], [-6.21, 6.34, 30.23], [-3.6, 7.26, 30.39], [-4.19, 10.36, 30.4], [-2.12, 9.14, 30.55], [-6.04, 8.74, 30.48]], "largest_force_eV_per_A": 0.041}, "notes_on_the_results": {"warnings": ["Alone, the slab of TiNiSn has states deep in its gap, as a face that isn't fully reconstructed does. Its bare levels, the dipole and the work may therefore be far from a real surface's, and so may the line-up where the crystals hardly bond."]}, "run_times": ["structure search with the learned potential PET-MAD and D3 (171 atoms): 242 s on 16 vCPUs (AMD EPYC).", "r²SCAN+rVV10 potentials and edges of a bulk crystal in our DFT code (3 atoms): 7 s on 16 vCPUs (AMD EPYC).", "HSE06 band edges of a bulk crystal in our DFT code (3 atoms): 9 s on 16 vCPUs (Intel Xeon).", "r²SCAN+rVV10 relaxation of a slab in our DFT code, 3 runs (72 to 171 atoms): 107 to 679 s each on 16 vCPUs (Intel Xeon).", "r²SCAN+rVV10 single point of a slab in our DFT code (171 atoms): 586 s on 60 vCPUs (Intel Xeon).", "r²SCAN+rVV10 single point of a slab in our DFT code, 2 runs (72 to 99 atoms): 88 to 402 s each on 16 vCPUs (Intel Xeon)."]}